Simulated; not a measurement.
{"formula": "FrSbO(OH)4", "space_group": "P-1", "property": "band gap", "method": {"name": "HSE06, without phonons or spin–orbit coupling, but for the values that name the coupling", "program": "dft", "known_error": "In our tests on crystals other than halides to which it gave 4 to 6 eV, HSE06 missed 14 measured band gaps by 0.4 eV on average, nearly always too narrow, and 28 edges of absorption by as much, either way."}, "notes": ["The change that spin–orbit coupling makes to the gap is from HSE06 made self-consistent with it.", "Coordinates of k are in the reciprocal axes of the conventional cell.", "The remaining notes are on the crystal's structure and ground state.", "Nearly all the compounds of Fr from which the hull is built are copies of like elements' compounds, so a missing competing phase is likelier than usual."], "values": {"band_gap_eV": 5.25, "gap_type": "indirect", "valence_top_at": "zone-boundary point k = (0, 0.5, 0)", "conduction_bottom_at": "Γ", "least_direct_gap_eV": 5.33, "least_direct_gap_at": "Γ", "band_gap_with_spin_orbit_eV": 5.19, "least_direct_gap_with_spin_orbit_eV": 5.3}, "structure": {"cell": {"a": 6.631, "b": 6.649, "c": 7.553, "alpha": 88.82, "beta": 109.73, "gamma": 113.04}, "sites": [["Fr", "2i", 0.1661, 0.0062, 0.2897], ["Sb", "2i", 0.4579, 0.6271, 0.139], ["O", "2i", 0.2196, 0.5472, 0.261], ["O", "2i", 0.2511, 0.7261, 0.9303], ["O", "2i", 0.3196, 0.3259, 0.9973], ["O", "2i", 0.3382, 0.4614, 0.6363], ["O", "2i", 0.3757, 0.0698, 0.7296], ["H", "2i", 0.0873, 0.6189, 0.8749], ["H", "2i", 0.2836, 0.5514, 0.6909], ["H", "2i", 0.2785, 0.5162, 0.3917], ["H", "2i", 0.3465, 0.9579, 0.8159]], "relaxed_in": "r²SCAN", "starting_structure": "a guess, made by putting other elements into another crystal's structure, with its cell estimated from like compounds, by learned potentials and a fit to DFT's volumes"}, "ground_state": {"method": "r²SCAN", "program": "dft", "energy_above_hull_meV_per_atom": 0, "band_gap_eV": 4.11, "band_gap_with_spin_orbit_eV": 4.11, "magnetic_order": "none"}, "run_times": {"this_property": ["HSE06 single point with band energies, 2 runs (22 atoms): 15 s (18 k-points, bands at 2 k-points) and 21 s (3×3×3 k-mesh, bands at 8 k-points) on 16 vCPUs (AMD EPYC).", "HSE06+SOC single point with band energies (22 atoms, 18 k-points, bands at 2 k-points): 6.1 min on 32 vCPUs (AMD EPYC).", "Together these used 3.4 vCPU-hours."]}}